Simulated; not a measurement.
{"reaction": "GeH4 + SiH4 → GeH3SiH3 + H2", "what": "Silylation in the gas: the SiH3 of SiH4 takes the place of H on Ge, and that leaves with its H.", "about": "One reaction of two uncharged molecules in the gas. The first is a precursor for atomic layer or chemical vapour deposition, a fragment of one or the product of its earlier exchanges, and the other a co-reactant, etchant, by-product or radical that it may meet. Such reactions run where doses overlap, and are only analogues of those on a surface. The reaction was listed by rule, so the same pair may react faster in another way, and its molecules may never have been made. Each is taken as a monomer, though some, such as BH3 and many of Al's, dimerise. Formulas show which atoms are joined, and no multiple bonds.", "method": {"program": "PySCF 2.15.1, in Gaussian basis sets with density fitting. Elements beyond Kr have scalar-relativistic core potentials, and lighter ones no relativity.", "search": "The learned potential OrbMol-v2 searched each molecule's shapes, conformers and spins. It sought the path from random guesses with the bonds half made, and by drawing the free molecules together, and followed each saddle down on both sides. Isomers of one complex are taken to interconvert freely.", "structures": "The lowest few forms of each molecule and the lowest path's saddles were relaxed in ωB97X-D3(BJ), in def2-TZVP with def2-SVP on C and H. So were that path's intermediates, and the reactants' complex and the deepest one where the potential binds them by over 34 kJ/mol, in one whole spin. That functional also gave the harmonic vibrations (by finite differences), the dipoles, the Mayer bond orders and the Hirshfeld charges, whose free atoms are spherical, spin-restricted Hartree–Fock ones.", "energies": "Single points on those structures in def2-TZVPD, with no counterpoise correction. ωB97M-V is the main method, and each molecule has the spin that is lowest in it. Open shells are unrestricted, and so is a singlet saddle, pair's complex or molecule with a partly filled d shell, where ωB97X-D3(BJ) finds that lower. Those states were tested for stability only in that functional, from which the others start. The d⁰ molecules of Cr, Ru and Os were tested too, unless a doubt says otherwise, but are taken as open shells only where all four functionals prefer that by 8 kJ/mol or more, since exact exchange favours it. Other singlet molecules are restricted and untested. r²SCAN has no exact exchange, and usually puts barriers too low. Spin–orbit coupling is left out, but for the levels of free O, OH and halogen atoms, which are from separate first-order PBE0 runs in our DFT code.", "CCSD(T)": "On restricted Hartree–Fock orbitals with a frozen core, in def2-TZVPP, plus MP2's change on going to def2-QZVPP. It isn't extrapolated to a complete basis. Transition metals' outer s and p shells, and the d shells of Ga to Br and In to I, are correlated in these valence bases with no counterpoise correction, which overbinds their saddles and complexes (by up to 26 kJ/mol, or 39%, in a few tests in MP2).", "thermal_terms": "Ideal gases at 1 bar, of rigid rotors with unscaled harmonic vibrations, each in one conformer. The entropy of modes under about 100 cm⁻¹ is damped by Grimme's formula. All the methods share these terms.", "rates": "Transition-state theory from the free reactants over each saddle, with Eckart's tunnelling. That is in series with their meeting, as hard spheres 5 Å across, and with the products' parting, by detailed balance with such a meeting (or for a single product, with its falling apart at kT/h). They're forward rates, in the limit of high pressure, with any complex in a steady state. An error of 10 kJ/mol changes one eightfold at 300 °C. The shared entropies' error can be tenfold too, and isn't in the spread."}, "known_errors": ["Against measurements on small molecules, ωB97M-V missed three of our five marks. Its reaction enthalpies are off by 7 kJ/mol on average (8%) in 27 cases with no transition metal, which passed, and by 20 (24%) in 14 with one, which missed. Its 16 rates of abstraction are off threefold on average, which passed. Its 12 other rates are off twentyfold, and their changes between like cases by 106%, which missed. The worst are its only two of transition metals: Ti(NMe2)4 with NH3 is ten million times too slow, for no known reason, and Fe(CO)4 with H2, which changes spin, 20,000 times too fast. Its 20 activation energies are off by 7 kJ/mol (42%), which missed. In that order CCSD(T), which lacks that Ti case, is off by 6%, 16%, elevenfold, eightfold and 21%. Four more cases have no calculated rate. Nearly all the rates are of silanes and germanes, and none is of Mo, W, Ru, Rh or Ir, nor of an exchange between centres, a silylation, an addition to an oxo or a transfer of O.", "In 47 random cases with a rate, most of them small, a separate search from other random starts gave one over ten times higher in 1 (2%), by 300,000 times, and over ten times lower in 2.", "DFT refines only the potential's lowest saddle for a stage, unless that fails. "], "molecules": {"GeH4": {"spin": "singlet", "reacting_bonds": ["Ge–H 1.53 Å, order 0.96"], "charges_e": ["Ge +0.24"], "dipole_D": 0.0, "symmetry_number": 12}, "SiH4": {"spin": "singlet", "reacting_bonds": ["H–Si 1.48 Å, order 0.96"], "dipole_D": 0.0, "symmetry_number": 12}, "GeH3SiH3": {"spin": "singlet", "reacting_bonds": ["Ge–Si 2.36 Å, order 0.96"], "charges_e": ["Ge +0.17"], "dipole_D": 0.12, "symmetry_number": 3}, "H2": {"spin": "singlet", "reacting_bonds": ["H–H 0.76 Å, order 1.00"], "dipole_D": 0.0, "symmetry_number": 2}}, "reaction_enthalpy_at_298_K_kJ_mol": {"ωB97M-V": 2.4, "PW6B95-D3(BJ)": -2.6, "PBE0-D3(BJ)": -6.7, "r²SCAN-D4": -6.2, "CCSD(T)": -0.3, "range": "9.1 kJ/mol, of values near zero", "signs": "differ"}, "of_which_zero_point_kJ_mol": -8.6, "reaction_entropy_at_298_K_J_mol_K": -0.1, "ωB97M-V_reaction_free_energy_at_1_bar_kJ_mol": {"100 °C": 2.3, "200 °C": 1.7, "300 °C": 0.6, "400 °C": -0.7}, "paths": [{"whole_spin": "singlet", "tries": 192, "path": "The lowest found. A lower one may exist.", "stages": [{"saddle_between": "the reactants' complex and the products' complex, by descents in DFT", "imaginary_mode_cm-1": "1657i", "enthalpy_over_the_free_reactants_at_298_K_kJ_mol": {"ωB97M-V": 295.0, "PW6B95-D3(BJ)": 281.4, "PBE0-D3(BJ)": 266.3, "r²SCAN-D4": 266.6, "CCSD(T)": 299.8, "range": "33.5 kJ/mol, 12% of their mean size", "signs": "agree"}, "of_which_zero_point_kJ_mol": 0.2, "entropy_at_298_K_J_mol_K": -106.8, "parting": ["Ge–H 1.89 Å, order 0.27", "H–Si 1.70 Å, order 0.46"], "forming": ["Ge–Si 2.68 Å, order 0.52", "H–H 1.14 Å, order 0.27"], "other_bonds_between_the_two": ["Ge–H 3.03 Å, order 0.13", "H–Si 1.63 Å, order 0.42"], "charge_on_the_first_reactants_atoms_e": 0.06, "structure_Å": "Ge 0.00 0.00 0.00; H 1.44 0.77 0.96; H 0.06 -1.53 -0.15; H -1.41 0.42 0.43; H 0.35 0.67 -1.35; Si 1.12 0.15 2.43; H 2.27 -0.73 2.79; H 2.24 1.17 1.67; H 0.71 1.31 3.26; H -0.06 -0.80 2.59"}]}], "rates": {"°C": [100, 200, 300, 400], "log10_rate_constant_cm3_per_molecule_and_s": {"ωB97M-V": [-52.0, -43.8, -38.2, -34.1], "PW6B95-D3(BJ)": [-50.1, -42.3, -36.9, -33.1], "PBE0-D3(BJ)": [-48.0, -40.6, -35.6, -31.9], "r²SCAN-D4": [-48.0, -40.7, -35.6, -32.0], "CCSD(T)": [-52.7, -44.3, -38.6, -34.5], "range": [4.7, 3.7, 3.0, 2.6]}, "ωB97M-V_log10_chance_per_collision": [-42.7, -34.5, -28.9, -24.9], "ωB97M-V_limited_at_300_°C_by": "a saddle", "ωB97M-V_tunnelling_factor_at_the_highest_saddle": [20.0, 4.0, 2.3, 1.8]}, "run_times": ["search over shapes, conformers and spins, with the learned potential OrbMol-v2, 4 runs (2 to 8 atoms): 10 to 13 s each on 4 vCPUs (Intel Xeon).", "ωB97X-D3(BJ) relaxations and vibrations, and single points in four functionals, in PySCF, 4 runs (2 to 8 atoms): 8 to 89 s each on 4 vCPUs (AMD EPYC).", "search for a reaction's path, with the learned potential OrbMol-v2, 2 runs (10 atoms): 169 to 234 s each on 16 vCPUs (AMD EPYC, Intel Xeon).", "ωB97X-D3(BJ) saddle search and vibrations, and single points in four functionals, in PySCF (10 atoms): 523 s on 4 vCPUs (AMD EPYC).", "CCSD(T) in a triple-zeta basis, and MP2 in that and a quadruple-zeta one, in PySCF (10 atoms): 137 s on 8 vCPUs (Intel Xeon).", "CCSD(T) in a triple-zeta basis, and MP2 in that and a quadruple-zeta one, in PySCF, 4 runs (2 to 8 atoms): 4 to 111 s each on 4 vCPUs (AMD EPYC)."]}